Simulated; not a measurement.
{"formula": "Ca3P4", "space_group": "Fdd2", "property": "phonon spectrum", "method": {"name": "harmonic phonons by finite displacements in r²SCAN", "program": "The DFT code for the forces and phonopy 4.13 for the interpolation, with our own scripts for the force constants and sums", "known_error": "In our tests of r²SCAN on insulators without moments, the highest optical frequency at Γ, without any longitudinal shift, was typically 1.3% from the measured one (91 crystals) and the entropy at 298 K 1.2% (62), with nine in ten within about 6 and 4%, but one soft polar mode was 30% too low."}, "notes": ["The force constants are from frozen waves at 5 distinct wavevectors, on a superlattice that is at least 11 Å across.", "The LO–TO splitting is from Born charges and ε∞ found by perturbation theory with r²SCAN.", "The optical frequencies at Γ are without the shift of the longitudinal modes.", "The sums over the modes are given whether or not the crystal survives to each temperature, and leave out anharmonicity and thermal expansion.", "An instability between the calculated wavevectors could be missed, as could a weak one to a uniform strain.", "The Debye temperature is that of a Debye spectrum with the same mean frequency, and can lie far from the usual one, which rests on the sound waves.", "The dispersion's lines are in the reciprocal axes of the conventional cell, and run from Γ up to the wave that doubles the primitive cell. A point with * is interpolated, which is least sure for the lowest branches, and can make a real mode imaginary. At ζ = 0 the longitudinal modes have their shift for that direction.", "Wavevectors q are in the reciprocal axes of the conventional cell. After ≡ comes the shortest equivalent one."], "structure": {"cell": {"a": 13.7, "b": 16.463, "c": 5.55}, "sites": [["Ca", "8a", 0, 0, 0], ["Ca", "16b", 0, 0.168, 0.481], ["P", "16b", 0.0833, 0.4991, -0.0003], ["P", "16b", 0.088, 0.3283, 0.4908]], "relaxed_in": "r²SCAN", "starting_structure": "a guess, made by putting other elements into another crystal's structure, and relaxing or resizing it with learned potentials"}, "values": {"has_imaginary_modes": false, "highest_frequency_cm-1": 427, "optical_frequencies_at_gamma_cm-1": [107, 114, 126, 131, 132, 136, 137, 140, 147, 157, 158, 160, 163, 169, 183, 188, 204, 209, 211, 213, 215, 220, 220, 229, 231, 239, 241, 251, 253, 267, 271, 272, 275, 331, 334, 410, 418, 418, 423], "highest_longitudinal_frequency_at_gamma_cm-1": 427, "frequencies_at_zone_boundary_cm-1": {"q = (0, 1, 0)": [69, 69, 74, 74, 116, 116, 130, 130, 142, 142, 147, 147, 151, 151, 160, 160, 171, 171, 192, 192, 195, 195, 218, 218, 222, 222, 235, 235, 248, 248, 264, 264, 267, 267, 284, 284, 333, 333, 418, 418, 420, 420], "q = (1, 0, 0)": [78, 78, 86, 86, 117, 117, 120, 120, 132, 132, 145, 145, 164, 164, 168, 168, 172, 172, 194, 194, 201, 201, 219, 219, 225, 225, 243, 243, 247, 247, 250, 250, 265, 265, 272, 272, 334, 334, 416, 416, 424, 424], "q = (0, 0, 1) ≡ (1, 1, 0)": [88, 88, 100, 100, 105, 105, 118, 118, 137, 137, 145, 145, 164, 164, 168, 168, 173, 173, 186, 186, 213, 213, 214, 214, 224, 224, 234, 234, 247, 247, 255, 255, 266, 266, 271, 271, 333, 333, 414, 414, 426, 426], "q = (1/2, 1/2, 1/2)": [91, 94, 111, 113, 122, 127, 128, 133, 137, 144, 150, 154, 158, 166, 167, 171, 175, 175, 180, 190, 192, 201, 211, 216, 224, 225, 229, 236, 241, 243, 249, 258, 261, 268, 273, 276, 334, 334, 413, 416, 420, 425]}, "dispersion_cm-1": {"(ζ, 0, 0)": {"ζ = 0": [0, 0, 0, 107, 114, 128, 131, 133, 136, 137, 140, 147, 157, 158, 160, 163, 176, 183, 188, 209, 211, 212, 213, 215, 220, 229, 231, 239, 241, 250, 253, 256, 267, 271, 272, 275, 331, 335, 410, 418, 423, 427], "ζ = 1/2*": [43, 44, 74, 110, 112, 113, 118, 128, 134, 136, 141, 146, 160, 163, 164, 168, 174, 185, 190, 196, 204, 212, 214, 220, 221, 228, 238, 240, 242, 248, 252, 256, 265, 270, 271, 274, 331, 335, 412, 420, 420, 427], "ζ = 1": [78, 78, 86, 86, 117, 117, 120, 120, 132, 132, 145, 145, 164, 164, 168, 168, 172, 172, 194, 194, 201, 201, 219, 219, 225, 225, 243, 243, 247, 247, 250, 250, 265, 265, 272, 272, 334, 334, 416, 416, 424, 424]}, "(0, ζ, 0)": {"ζ = 0": [0, 0, 0, 107, 114, 126, 132, 133, 136, 140, 140, 147, 157, 158, 163, 163, 169, 183, 192, 204, 209, 211, 213, 216, 220, 220, 231, 232, 239, 241, 251, 267, 271, 272, 273, 298, 331, 335, 417, 418, 418, 423], "ζ = 1/2*": [37, 38, 62, 97, 100, 128, 132, 133, 141, 141, 147, 149, 155, 156, 161, 163, 165, 183, 189, 189, 204, 205, 213, 220, 220, 222, 233, 236, 244, 245, 255, 268, 269, 271, 273, 294, 331, 334, 418, 418, 419, 422], "ζ = 1": [69, 69, 74, 74, 116, 116, 130, 130, 142, 142, 147, 147, 151, 151, 160, 160, 171, 171, 192, 192, 195, 195, 218, 218, 222, 222, 235, 235, 248, 248, 264, 264, 267, 267, 284, 284, 333, 333, 418, 418, 420, 420]}, "(0, 0, ζ)": {"ζ = 0": [0, 0, 0, 107, 114, 126, 131, 132, 136, 137, 142, 147, 157, 159, 160, 168, 169, 183, 188, 204, 209, 211, 215, 215, 220, 220, 229, 231, 239, 251, 253, 267, 268, 272, 275, 294, 331, 336, 410, 418, 418, 426], "ζ = 1/2*": [91, 91, 109, 113, 126, 127, 129, 132, 136, 143, 147, 149, 159, 161, 166, 173, 179, 179, 184, 190, 198, 199, 211, 212, 221, 227, 232, 232, 244, 249, 250, 257, 260, 267, 270, 274, 334, 334, 412, 417, 419, 425], "ζ = 1": [88, 88, 100, 100, 105, 105, 118, 118, 137, 137, 145, 145, 164, 164, 168, 168, 173, 173, 186, 186, 213, 213, 214, 214, 224, 224, 234, 234, 247, 247, 255, 255, 266, 266, 271, 271, 333, 333, 414, 414, 426, 426]}}, "density_of_states": {"bin_width_cm-1": 25, "percent_of_modes": [0, 0, 1, 4, 8, 12, 14, 9, 11, 12, 12, 2, 0, 5, 0, 0, 8, 1]}, "mean_frequency_cm-1": 214, "mean_frequency_by_element_cm-1": {"Ca": 175, "P": 243}, "debye_temperature_of_the_mean_frequency_K": 410, "widest_gap_cm-1": 74, "branch_groups": [{"branches": 36, "range_cm-1": [0, 298], "kinetic_energy_percent": {"P": 50, "Ca": 50}}, {"branches": 2, "range_cm-1": [331, 336], "kinetic_energy_percent": {"P": 96}}, {"branches": 4, "range_cm-1": [410, 427], "kinetic_energy_percent": {"P": 98}}], "zero_point_energy_meV_per_atom": 39.7, "vibrational_free_energy_meV_per_atom": {"50 K": 40, "100 K": 37, "200 K": 23, "298 K": -1, "600 K": -116, "1000 K": -327}, "vibrational_entropy_J_per_K_mol_atoms": {"50 K": 1.6, "100 K": 7.4, "200 K": 19.1, "298 K": 27.7, "600 K": 44.2, "1000 K": 56.8}, "isochoric_heat_capacity_J_per_K_mol_atoms": {"50 K": 4.4, "100 K": 12.8, "200 K": 20.3, "298 K": 22.6, "600 K": 24.3, "1000 K": 24.7}, "isochoric_specific_heat_at_298_K_J_per_g_K": 0.648, "mean_on_site_force_constant_N_per_m": {"Ca": 80, "P": 126}, "rms_displacement_along_one_axis_at_298_K_Å": {"Ca": 0.097, "P": 0.092}, "rms_displacement_along_one_axis_at_0_K_Å": {"Ca": 0.052, "P": 0.053}, "rms_displacement_by_axis_at_298_K_Å": {"Ca": {"a": 0.098, "b": 0.096, "c": 0.097}, "P": {"a": 0.095, "b": 0.092, "c": 0.09}}}, "ground_state": {"method": "r²SCAN", "program": "dft", "energy_above_hull_meV_per_atom": 25, "magnetic_order": "none"}, "notes_on_the_results": {"notes": ["The zone's boundary is listed only where a wave doubles the cell. The softest mode there has 56% of its kinetic energy on P and 44% on Ca. P moves furthest.", "The remaining notes are on the crystal's structure and ground state.", "At its size, the gap in r²SCAN is typically 20 to 40% too narrow, by our tests, and can be under half the real one."]}, "run_times": {"this_property": ["r²SCAN single point (14 atoms, 96 k-points): 26 s on 4 vCPUs (AMD EPYC).", "r²SCAN single point, 97 runs: from 9 s (14 atoms, 96 k-points) to 33 s (28 atoms, 48 k-points) on 16 vCPUs (AMD EPYC), summing to 33 min.", "r²SCAN DFPT permittivity and Born charges with their ground state (14 atoms, 81 k-points, further k-points of its own for the field's response): 51 s on 16 vCPUs (AMD EPYC).", "phonopy, phonon spectrum and thermal properties from given force constants (14 atoms): 4 s on 4 vCPUs (AMD EPYC).", "phonopy, phonon density of states from given force constants (14 atoms): 3 s on 4 vCPUs (AMD EPYC).", "phonopy, phonon dispersion from given force constants (14 atoms): 1 s on 4 vCPUs (AMD EPYC).", "Together these used 9.1 vCPU-hours."]}}